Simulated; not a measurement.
{"series": "The (100) films of Rh (fcc), with Cl on the upper face", "what_changes": "the thickness", "about": "These values are gathered from the members' own records, and the series may have further members that aren't given here. A pair of members is compared in the methods that have both. The methods disagree on it if two put it in opposite orders, each by more than any stated margin, and it's otherwise too close to tell if one is within that margin. Signs are counted likewise. A percentage is null where the mean size is within the margin. Agreement between methods doesn't show that they're right.", "quantities": [{"quantity": "the ballistic conductance per area along [011], in 1/(fΩ m²)", "methods_and_checks": ["Plane-wave DFT in VASP, for perfect, free-standing cuts through the crystal, relaxed in r²SCAN, and scaled to each other method's lattice. The cover has one atom in every 2 repeats of the bare film, or 6.9 per nm². It's perfectly ordered, so it changes the bands but scatters nothing. Its atoms lie 3.8 Å apart, in rows that are 3.8 Å apart and run at 45° to [011] and 0° to [001]. Sizes are nominal. The ballistic conductance counts the open channels at 300 K, and isn't a resistivity. It hasn't been checked against measurements."], "members": [{"member": "0.76 nm, of Rh8Cl", "note": "Of the bare film. It has moments in r²SCAN, unlike the bulk in these runs. r²SCAN tends to overestimate a metal's moments, so they may be too large or spurious. Of the bare film. The methods differ by over half on the largest moment, which is part of their spread.", "r²SCAN": 1.42, "PBEsol": 1.43, "RPBE": 1.39}, {"member": "1.14 nm, of Rh12Cl", "note": "It has moments in r²SCAN, unlike the bulk in these runs. r²SCAN tends to overestimate a metal's moments, so they may be too large or spurious. The methods differ by over half on the largest moment, which is part of their spread.", "r²SCAN": 1.28, "PBEsol": 1.38, "RPBE": 1.31}], "agreement": {"margin": 0.07, "all methods": {"on_each_member's_sign": {"agree": 2, "disagree": 0}, "on_each_pair's_order": {"agree": 0, "disagree": 0, "too_close_to_tell": 1}}, "PBEsol against r²SCAN": {"on_each_member's_sign": {"agree": 2, "disagree": 0}, "on_each_pair's_order": {"agree": 0, "disagree": 0, "too_close_to_tell": 1}, "mean_difference": 0.055, "mean_absolute_difference_as_percent_of_the_mean_size": 4.1, "mean_absolute_difference_in_changes_between_members_as_percent_of_their_mean_size": 64.3}, "RPBE against r²SCAN": {"on_each_member's_sign": {"agree": 2, "disagree": 0}, "on_each_pair's_order": {"agree": 1, "disagree": 0}, "mean_difference": 0.0, "mean_absolute_difference_as_percent_of_the_mean_size": 2.2, "mean_absolute_difference_in_changes_between_members_as_percent_of_their_mean_size": 42.9}}}, {"quantity": "the ballistic conductance per area along [001], in 1/(fΩ m²)", "methods_and_checks": ["Plane-wave DFT in VASP, for perfect, free-standing cuts through the crystal, relaxed in r²SCAN, and scaled to each other method's lattice. The cover has one atom in every 2 repeats of the bare film, or 6.9 per nm². It's perfectly ordered, so it changes the bands but scatters nothing. Its atoms lie 3.8 Å apart, in rows that are 3.8 Å apart and run at 45° to [011] and 0° to [001]. Sizes are nominal. The ballistic conductance counts the open channels at 300 K, and isn't a resistivity. It hasn't been checked against measurements."], "members": [{"member": "0.76 nm, of Rh8Cl", "note": "Of the bare film. It has moments in r²SCAN, unlike the bulk in these runs. r²SCAN tends to overestimate a metal's moments, so they may be too large or spurious. Of the bare film. The methods differ by over half on the largest moment, which is part of their spread.", "r²SCAN": 1.51, "PBEsol": 1.53, "RPBE": 1.48}, {"member": "1.14 nm, of Rh12Cl", "note": "It has moments in r²SCAN, unlike the bulk in these runs. r²SCAN tends to overestimate a metal's moments, so they may be too large or spurious. The methods differ by over half on the largest moment, which is part of their spread.", "r²SCAN": 1.42, "PBEsol": 1.53, "RPBE": 1.45}], "agreement": {"margin": 0.07, "all methods": {"on_each_member's_sign": {"agree": 2, "disagree": 0}, "on_each_pair's_order": {"agree": 0, "disagree": 0, "too_close_to_tell": 1}}, "PBEsol against r²SCAN": {"on_each_member's_sign": {"agree": 2, "disagree": 0}, "on_each_pair's_order": {"agree": 0, "disagree": 0, "too_close_to_tell": 1}, "mean_difference": 0.065, "mean_absolute_difference_as_percent_of_the_mean_size": 4.4, "mean_absolute_difference_in_changes_between_members_as_percent_of_their_mean_size": 100.0}, "RPBE against r²SCAN": {"on_each_member's_sign": {"agree": 2, "disagree": 0}, "on_each_pair's_order": {"agree": 0, "disagree": 0, "too_close_to_tell": 1}, "mean_difference": 0.0, "mean_absolute_difference_as_percent_of_the_mean_size": 2.0, "mean_absolute_difference_in_changes_between_members_as_percent_of_their_mean_size": 66.7}}}, {"quantity": "the adsorption energy over half a molecule, in eV", "methods_and_checks": ["Plane-wave DFT in VASP, for perfect, free-standing cuts through the crystal, relaxed in r²SCAN, and scaled to each other method's lattice. The cover has one atom in every 2 repeats of the bare film, or 6.9 per nm². It's perfectly ordered, so it changes the bands but scatters nothing. Its atoms lie 3.8 Å apart, in rows that are 3.8 Å apart and run at 45° to [011] and 0° to [001]. Sizes are nominal. The ballistic conductance counts the open channels at 300 K, and isn't a resistivity. It hasn't been checked against measurements."], "members": [{"member": "0.76 nm, of Rh8Cl", "note": "Of the bare film. It has moments in r²SCAN, unlike the bulk in these runs. r²SCAN tends to overestimate a metal's moments, so they may be too large or spurious. Of the bare film. The methods differ by over half on the largest moment, which is part of their spread.", "r²SCAN": -2.26, "PBEsol": -2.24, "RPBE": -1.75}, {"member": "1.14 nm, of Rh12Cl", "note": "It has moments in r²SCAN, unlike the bulk in these runs. r²SCAN tends to overestimate a metal's moments, so they may be too large or spurious. The methods differ by over half on the largest moment, which is part of their spread.", "r²SCAN": -2.24, "PBEsol": -2.18, "RPBE": -1.61}], "agreement": {"margin": 0.03, "all methods": {"on_each_member's_sign": {"agree": 2, "disagree": 0}, "on_each_pair's_order": {"agree": 0, "disagree": 0, "too_close_to_tell": 1}}, "PBEsol against r²SCAN": {"on_each_member's_sign": {"agree": 2, "disagree": 0}, "on_each_pair's_order": {"agree": 0, "disagree": 0, "too_close_to_tell": 1}, "mean_difference": 0.04, "mean_absolute_difference_as_percent_of_the_mean_size": 1.8, "mean_absolute_difference_in_changes_between_members_as_percent_of_their_mean_size": null}, "RPBE against r²SCAN": {"on_each_member's_sign": {"agree": 2, "disagree": 0}, "on_each_pair's_order": {"agree": 0, "disagree": 0, "too_close_to_tell": 1}, "mean_difference": 0.57, "mean_absolute_difference_as_percent_of_the_mean_size": 25.3, "mean_absolute_difference_in_changes_between_members_as_percent_of_their_mean_size": null}}}]}